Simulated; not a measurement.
{"formula": "Ba5Cu2", "space_group": "C2/c", "property": "plasma frequency and Fermi velocity", "method": {"name": "r²SCAN", "program": "The DFT code and BoltzTraP2 26.3.1", "known_error": "In our tests on 28 metals, its plasma frequencies missed the measured ones by 13% in the median and were mostly too high, most of all in the magnets Fe and FeSn, at 1.7 and 2.6 times the measured."}, "notes": ["BoltzTraP2 interpolated the bands from 746 irreducible k-points. The sums over the Fermi surface are at 300 K, without spin–orbit coupling. The plasma frequency is Drude's, unscreened. All electrons are taken to have one mean free path λ, which isn't calculated. Correlations that make electrons heavier are left out.", "These are the figures of the magnetic order that is given, and can change much with that order.", "The remaining notes are on the crystal's structure and ground state.", "r²SCAN can give a metal moments that are too large, or that the real one lacks, and can choose the wrong order."], "structure": {"cell": {"a": 19.85, "b": 7.685, "c": 8.34, "beta": 98.05}, "sites": [["Ba", "4e", 0, 0.0661, 0.25], ["Ba", "8f", 0.0959, 0.4062, 0.9205], ["Ba", "8f", 0.2105, 0.0594, 0.3308], ["Cu", "8f", 0.1073, 0.1969, 0.5817]], "relaxed_in": "r²SCAN", "starting_structure": "a guess, made by putting other elements into a known structure and scaling its cell"}, "values": {"plasma_frequency_eV": 1.52, "rms_fermi_velocity_1e5_m_per_s": 2.03, "resistivity_times_mean_free_path_1e-16_ohm_m2": 46.7, "lowest_plasma_frequency_eV": 1.42, "highest_plasma_frequency_eV": 1.65, "resistivity_times_mean_free_path_along_best_axis_1e-16_ohm_m2": 40.3, "resistivity_times_mean_free_path_along_worst_axis_1e-16_ohm_m2": 51.2, "spin_polarisation_of_current_percent": 1}, "ground_state": {"method": "r²SCAN", "program": "dft", "energy_above_hull_meV_per_atom": 63, "magnetic_order": "ferromagnetic"}, "notes_on_the_results": {"notes": ["The plasma frequency is 1.65 eV at 5° from [101], 1.49 along b and 1.42 at 21° from c, with a root mean square of 1.52.", "The resistivity times λ is 40.3 × 10⁻¹⁶ Ω m² at 8° from [101], 50.2 at 24° from c and 51.2 along b, with a harmonic mean of 46.7.", "The mean plasma frequency is 1.08 eV for the majority spin and 1.07 eV for the minority spin, which add in squares. In these sums the two spins have 0.54 and 0.42 states per eV and atom, with root-mean-square velocities of 1.92 and 2.17 × 10⁵ m/s. With one relaxation time, the current's spin polarisation is 1%, in favour of the majority spin."]}, "run_times": {"this_property": ["r²SCAN single point with band energies, 8 runs (14 atoms, 162 k-points, spin-polarised): from 2.8 min (bands at 320 k-points) to 4.2 min (bands at 373 k-points) on 16 vCPUs (Intel Xeon), summing to 26 min.", "BoltzTraP2, band interpolation and Boltzmann transport, 4 runs (14 atoms): from 3 s (18 bands, 264 irreducible k-points) to 6 s (18 bands, 112 irreducible k-points) on 4 vCPUs, summing to 18 s.", "Together these used 7.0 vCPU-hours."]}}